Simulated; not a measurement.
{"series": "Adsorption of single atoms on hydroxylated rutile SnO₂(110), with 4.7 terminal OH and 4.7 bridging OH per nm²", "what_changes": "the element", "about": "These values are gathered from the members' own records, and the series may have further members that aren't given here. A pair of members is compared in the methods that have both. The methods disagree on it if two put it in opposite orders, each by more than any stated margin, and it's otherwise too close to tell if one is within that margin. Signs are counted likewise. A percentage is null where the mean size is within the margin. Agreement between methods doesn't show that they're right.", "quantities": [{"quantity": "adsorption energy, in eV", "methods_and_checks": ["Plane-wave PAW DFT, with one adsorbate in a periodic slab's cell. A learned potential proposed the poses, r²SCAN+rVV10 relaxed the best, and the other functionals took its lowest structure, which they relaxed again on metals and left as it was elsewhere, so another form may be lower in them. Each value is for the lowest structure found in which the adsorbate stays whole, counted from the clean slab and the free adsorbate, and is negative for binding. A member that reacted in every start, or in effect in its lowest structure, is missing. Reactions weren't searched for and no barrier was calculated, so a member with no remark on a lower product may be only metastable too. Members can also differ in their cell, as each one's coverage shows, and unlike surfaces in their slab's thickness and in how fully they're ended."], "members": [{"member": "H", "note": "0.8 per nm²; H bonded to the surface's O at 0.97 Å, with 1 O–H bond of the slab opened; on a denser k-mesh than usual; this state may have a partly filled band, so its energy may depend more than usual on the coverage; its class is unchecked against measurements; its own record has a doubt", "r²SCAN+rVV10": -2.48, "rev-vdW-DF2": -2.95, "RPBE-D3": -2.75}, {"member": "N", "note": "0.8 per nm²; N bonded to the surface's O at 1.26 Å, hydrogen-bonded, with 1 O–H bond of the slab opened; on a denser k-mesh than usual; this state may have a partly filled band, so its energy may depend more than usual on the coverage; the search also met a lower product of a reaction, at -1.38 eV in r²SCAN+rVV10; that product may have a partly filled band, so its energy may depend more than usual on the coverage; its class is unchecked against measurements; its own record has a doubt", "r²SCAN+rVV10": -1.14, "rev-vdW-DF2": -1.84, "RPBE-D3": -1.68}, {"member": "O", "note": "0.8 per nm²; O bonded to the surface's Sn at 2.02 Å, with 1 Sn–O and 1 O–H bonds of the slab opened; the search also met a lower product of a reaction, at -1.92 eV in r²SCAN+rVV10; its class is unchecked against measurements", "r²SCAN+rVV10": -1.41, "rev-vdW-DF2": -1.74, "RPBE-D3": -1.32, "HSE06-D3": -1.24, "ωB97M-V": -1.27}, {"member": "F", "note": "0.8 per nm²; F partly bonded to the surface's O at 2.03 Å, hydrogen-bonded; the search also met a lower product of a reaction, at -1.30 eV in r²SCAN+rVV10; its class is unchecked against measurements", "r²SCAN+rVV10": -1.27, "rev-vdW-DF2": -1.49, "RPBE-D3": -1.25, "HSE06-D3": -0.95, "ωB97M-V": -0.84}, {"member": "Cl", "note": "0.8 per nm²; Cl partly bonded to the surface's O at 2.33 Å, hydrogen-bonded; its class is unchecked against measurements", "r²SCAN+rVV10": -0.73, "rev-vdW-DF2": -0.73, "RPBE-D3": -0.62, "HSE06-D3": -0.61, "ωB97M-V": -0.38}], "agreement": {"margin": 0.05, "all methods": {"on_each_member's_sign": {"agree": 5, "disagree": 0}, "on_each_pair's_order": {"agree": 8, "disagree": 2}}, "rev-vdW-DF2 against r²SCAN+rVV10": {"on_each_member's_sign": {"agree": 5, "disagree": 0}, "on_each_pair's_order": {"agree": 8, "disagree": 2}, "mean_difference": -0.344, "mean_absolute_difference_as_percent_of_the_mean_size": 24.5, "mean_absolute_difference_in_changes_between_members_as_percent_of_their_mean_size": 43.8}, "RPBE-D3 against r²SCAN+rVV10": {"on_each_member's_sign": {"agree": 5, "disagree": 0}, "on_each_pair's_order": {"agree": 8, "disagree": 2}, "mean_difference": -0.118, "mean_absolute_difference_as_percent_of_the_mean_size": 14.7, "mean_absolute_difference_in_changes_between_members_as_percent_of_their_mean_size": 44.0}, "HSE06-D3 against r²SCAN+rVV10": {"on_each_member's_sign": {"agree": 3, "disagree": 0}, "on_each_pair's_order": {"agree": 3, "disagree": 0}, "mean_difference": 0.203, "mean_absolute_difference_as_percent_of_the_mean_size": 17.9, "mean_absolute_difference_in_changes_between_members_as_percent_of_their_mean_size": 29.4}, "ωB97M-V against r²SCAN+rVV10": {"on_each_member's_sign": {"agree": 3, "disagree": 0}, "on_each_pair's_order": {"agree": 3, "disagree": 0}, "mean_difference": 0.307, "mean_absolute_difference_as_percent_of_the_mean_size": 27.0, "mean_absolute_difference_in_changes_between_members_as_percent_of_their_mean_size": 42.6}}}]}